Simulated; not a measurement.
{"property": "cleavage with guests", "host": "MoSi2", "host_structure": "C11b", "plane": "(0 0 1)", "guest": "N on Si sites", "coverage": "2.44 per nm², which is 1 in 4 of the plane's own cells", "series": ["The cleavage of C11b MoSi2 on (0 0 1), with guests on Si sites, 1 in 4 cells", "The cleavage of C11b MoSi2 on (0 0 1), with N on Si sites"], "definition": "The guests lie in an ordered sheet at the cut. The work of separation is the energy to part the crystal at a cut, per unit area, and so is the sum of the two new faces' energies. The rigid one moves the two sides apart with no atom relaxed, and the traction is its slope with the opening. The relaxed work's change for each guest is the guest's energy on the new face less that in the crystal, which is the segregation energy in Rice and Wang's theory of embrittlement. A negative one weakens the crystal. The number of guests is fixed, as in a fast fracture, and every cell is neutral. The relaxed work takes them from their lowest form in the crystal to their lowest on a face, and the rigid one parts the crystal as it has relaxed around them. The rigid values are those of one cut. The cut one layer further along, or one that leaves the guests on the other half, can be weaker. Other defects of the same atoms in the crystal, such as an interstitial guest beside a vacancy, weren't searched, and may be lower. The z axis is the plane's normal, so a slab's upper face is (0 0 1).", "method": "r²SCAN in VASP 6.6.1 (a patched build), on 36 sites that are 11.7 Å thick, in a cell of 6.40 × 6.40 Å, with about 12.5 Å of vacuum once they're apart. The learned potential PET-MAD ranked the plane's cuts, of which r²SCAN's lowest was taken, and searched the clean faces for a reconstruction in this cell. It then relaxed the guest from the faces' outermost Si sites, and from each sort of Si site in the crystal, in 22 relaxations. r²SCAN relaxed the lowest forms, and every value and structure here is DFT's. In the crystal the plane's lattice and the cell's lean were held, and its height relaxed on the coarser mesh, so the traction at no opening isn't quite zero. Moments were tried with the guest in the crystal and on a face. In the guest's relaxations, the host's own atoms were given moments only on a face whose clean form has some. Proposed forms in which a layer peels off were left out, since in a metastable crystal they begin another phase. So were clean faces on which the search's heat or hard shakes had put an atom on another element's site, or sunk one metal below another, which takes diffusion. The slab's middle, with 12 of its atoms, was held as in the crystal. The rest was relaxed on 16 k-points, and the energy is on 49 k-points, with Methfessel–Paxton smearing of 0.2 eV and, where its faces differ, a dipole correction. A relaxation had that only if the slab has a gap and its two vacuum levels differ by over 1 eV. The closed cell has the same points in the plane, and its cut was opened by lengthening its third vector, with fewer points along that as it opens, which can move the curve's tail by up to 3% of the work. All values are from plane waves to 600 eV and the PAW datasets Mo_sv_GW, Si and N_GW_new. Stresses were corrected for the basis's Pulay stress. Moments, parallel on each face, were tried on any d elements among the atoms that lose bonds. A magnetic state is given if it's over 4 meV lower, so where moments are just setting in, a traction can be too high by a few per cent of the peak. PBEsol, RPBE and r²SCAN+rVV10 repeated the key energies, and the traction at r²SCAN's peak, as single points on its structures, strained to their own lattices, but for r²SCAN+rVV10, which is on r²SCAN's. The other functionals had the starting moments of r²SCAN's magnetic states, and tried no others. Bader's charges are from critic2. Neighbours are listed out to 3.14 Å, or to 1.22 times the nearest one's distance if that is more, and gaps are those on the k-mesh. There is no spin–orbit coupling, zero-point motion or temperature.", "known_errors": "Values of this sort haven't been checked against measurements. In a few tests, a finer k-mesh, a thicker slab or single points in a second code, our DFT code, moved a guest's change in the relaxed work by about 0.01 eV, or under 1% of its cell's work. A harder search of 9 random cases moved none by over 0.01 eV. Those forms are included, but a face, or a guest on a site, may have a lower one too. The changes in the rigid work and the traction depend far more on the guest's form, and on how it lies to the cut: with N in AlN, two equally low forms give the first as 0.0 and −1.0 eV. ", "change_in_the_relaxed_work_eV_per_guest": {"r2SCAN": -2.6, "PBEsol": -2.58, "RPBE": -2.45, "r2SCAN+rVV10": -2.64}, "agreement_on_that_change": "The methods agree on the sign. They span 0.19 eV, or 7% of their mean size.", "change_in_the_relaxed_work_percent": {"r2SCAN": -20.6, "PBEsol": -19.2, "RPBE": -21.6, "r2SCAN+rVV10": -18.9}, "change_in_the_rigid_work_eV_per_guest": {"r2SCAN": -2.54, "PBEsol": -2.48, "RPBE": -2.37, "r2SCAN+rVV10": -2.57}, "change_in_the_peak_traction_percent": {"r2SCAN": -16.6, "PBEsol": -15.5, "RPBE": -17.0, "r2SCAN+rVV10": -15.9}, "agreement_on_the_traction's_change": "The methods agree on the sign. They span 1.5 percentage points, or 9% of their mean size.", "relaxed_work_of_separation_J_per_m2": {"with_guests": {"r2SCAN": 3.91, "PBEsol": 4.26, "RPBE": 3.41, "r2SCAN+rVV10": 4.44}, "clean": {"r2SCAN": 4.93, "PBEsol": 5.27, "RPBE": 4.35, "r2SCAN+rVV10": 5.48}}, "peak_traction_GPa": {"with_guests": {"r2SCAN": 29.5, "PBEsol": 30.3, "RPBE": 26.7, "r2SCAN+rVV10": 30.6}, "clean": {"r2SCAN": 35.4, "PBEsol": 35.8, "RPBE": 32.2, "r2SCAN+rVV10": 36.3}}, "cut": {"bonds_broken_in_the_cell": "8 Mo–Si of 2.62 Å, 16 Si–Si of 2.63 Å", "outermost_atoms": "4 Si on both faces", "gap_between_its_atomic_planes_ang": 1.33}, "perfect_crystal_r2SCAN": {"space_group": "I4/mmm (139)", "conventional_cell_to_which_the_indices_refer": {"a_ang": 3.202, "c_ang": 7.817}, "atoms": [{"element": "Si", "neighbours_ang": "1 Si at 2.575, 4 Mo at 2.605, 1 Mo at 2.621, 4 Si at 2.628", "bader_charge_e": -0.05}, {"element": "Mo", "neighbours_ang": "8 Si at 2.605, 2 Si at 2.621", "bader_charge_e": 0.09}]}, "guest_in_the_crystal_r2SCAN": {"distance_from_the_cut's_middle_ang": 1.61, "neighbours_ang": "1 Si at 1.800, 4 Mo at 2.279", "bader_charge_e": -1.67, "expansion_along_the_normal_ang": 0.06, "starts_on_the_coarser_mesh": [{"start": "one of the search's", "ended": "as the one given"}], "structure": {"cell_ang": [[6.404, 0.0, 0.0], [0.0, 6.404, 0.0], [-1.601, -1.601, 11.784]], "atoms_ang": ["Si -0.037 -0.037 0.695", "Mo 1.601 -1.601 2.013", "Si 0.003 0.003 3.284", "Si 1.598 -1.598 4.624", "Mo 3.199 -3.205 5.907", "Si 1.592 -1.593 7.210", "Si 3.204 -3.200 8.424", "Mo 4.792 -4.792 9.845", "Si -0.037 3.239 0.694", "Mo 1.602 1.602 1.966", "Si 0.003 3.199 3.285", "Si 1.598 1.598 4.615", "Mo 3.198 0.003 5.928", "Si 1.593 1.593 7.213", "Si 3.203 -0.001 8.534", "Mo 4.791 -1.613 9.846", "Si 3.203 0.000 11.189", "Si 3.239 -0.037 0.694", "Mo 4.802 -1.602 2.073", "Si 3.199 0.003 3.285", "Si 4.806 -1.598 4.609", "Mo 6.407 -3.206 5.928", "Si 4.813 -1.592 7.204", "Si 6.403 -3.201 8.534", "Mo 8.017 -4.791 9.845", "Si 6.404 -3.202 11.189", "Si 3.238 3.238 0.693", "Mo 4.803 1.601 2.013", "Si 3.198 3.198 3.281", "Si 4.806 1.598 4.624", "Mo 6.407 0.003 5.915", "Si 4.811 1.592 7.210", "Si 6.403 -0.001 8.535", "Mo 8.016 -1.612 9.845", "Si 6.405 0.001 11.139", "N 3.202 -3.202 10.224"]}}, "guest_on_a_face_r2SCAN": {"face": "upper", "height_over_the_host's_outermost_atom_ang": -0.86, "neighbours_ang": "1 Si at 1.823, 4 Mo at 2.247", "bader_charge_e": -1.66, "work_function_eV": {"upper_face": 4.71, "lower_face": 4.6}, "starts_on_the_coarser_mesh": [{"start": "one of the search's", "ended": "as the one given"}], "structure": {"cell_ang": [[6.404, 0.0, 0.0], [0.0, 6.404, 0.0], [0.0, 0.0, 22.9]], "atoms_ang": ["Si 0.001 -0.001 6.348", "Mo 1.602 -1.601 7.582", "Si 0.001 -0.001 8.838", "Si 1.602 -1.602 10.159", "Mo 3.203 -3.203 11.446", "Si 1.602 -1.602 12.734", "Si 3.203 -3.203 13.928", "Mo 4.764 -4.763 15.327", "Si 0.001 3.201 6.347", "Mo 1.602 1.600 7.582", "Si 0.001 3.201 8.838", "Si 1.602 1.600 10.159", "Mo 3.203 -0.001 11.446", "Si 1.602 1.600 12.734", "Si 3.203 -0.001 14.044", "Mo 4.764 -1.642 15.327", "Si 3.203 -0.001 16.615", "Si 3.203 -0.001 6.347", "Mo 4.804 -1.601 7.582", "Si 3.203 -0.001 8.838", "Si 4.804 -1.602 10.159", "Mo 6.405 -3.203 11.446", "Si 4.804 -1.602 12.734", "Si 6.405 -3.203 14.044", "Mo 8.047 -4.763 15.327", "Si 6.405 -3.203 16.615", "Si 3.203 3.201 6.342", "Mo 4.804 1.600 7.582", "Si 3.203 3.201 8.833", "Si 4.804 1.600 10.159", "Mo 6.405 -0.001 11.446", "Si 4.804 1.600 12.734", "Si 6.405 -0.001 14.036", "Mo 8.047 -1.642 15.327", "Si 6.405 -0.001 16.549", "N 3.203 -3.203 15.751"]}}, "clean_slab_r2SCAN": {"work_function_eV": 4.6, "largest_move_from_the_crystal's_sites_ang": 0.11}, "rigid_opening_with_guests_r2SCAN": {"columns": ["opening_ang", "energy_J_per_m2", "traction_GPa"], "rows": ["0 | 0.0 | -0.2", "0.25 | 0.33 | 22.7", "0.45 | 0.856 | 28.7", "0.57 | 1.206 | 29.5", "0.65 | 1.441 | 29.2", "0.9 | 2.136 | 25.8", "1.4 | 3.155 | 14.7", "2.2 | 3.761 | 3.7", "apart | 4.048 | –"]}, "rigid_opening_clean_r2SCAN": {"columns": ["opening_ang", "energy_J_per_m2", "traction_GPa"], "rows": ["0 | 0.0 | 0.0", "0.25 | 0.401 | 27.4", "0.45 | 1.034 | 34.5", "0.58 | 1.489 | 35.4", "0.65 | 1.736 | 35.1", "0.9 | 2.577 | 31.8", "1.4 | 3.857 | 18.7", "2.2 | 4.687 | 5.09", "apart | 5.039 | –"]}, "run_times": ["r²SCAN relaxation of the crystal, in VASP (3 atoms): 440 s on 16 vCPUs (AMD EPYC).", "a search of cuts and their faces on the learned potential PET-MAD (9 atoms): 59 s on 16 vCPUs (Intel Xeon).", "r²SCAN relaxation of a slab, in VASP (9 atoms): 159 s on 16 vCPUs (Intel Xeon).", "r²SCAN trial of moments, in VASP (9 atoms): 284 s on 16 vCPUs (AMD EPYC).", "r²SCAN relaxation of a slab, from a shake, in VASP (9 atoms): 330 s on 16 vCPUs (AMD EPYC).", "a search of faces in a wider cell on the learned potential PET-MAD (36 atoms): 459 s on 16 vCPUs (AMD EPYC).", "r²SCAN relaxation of a slab, in VASP, 2 runs (36 atoms): 299 to 607 s each on 32 vCPUs (AMD EPYC).", "r²SCAN trial of moments, in VASP, 3 runs (36 atoms): 531 to 1,728 s each on 32 vCPUs (AMD EPYC).", "r²SCAN relaxation of a slab, from a shake, in VASP (36 atoms): 1,895 s on 32 vCPUs (AMD EPYC).", "a search of a guest's sites on the learned potential PET-MAD (36 atoms): 65 s on 16 vCPUs (Intel Xeon).", "r²SCAN single point of the closed cell, in VASP, 3 runs (36 atoms): 225 to 587 s each on 32 vCPUs (AMD EPYC, Intel Xeon).", "r²SCAN single point of a slab, in VASP, 5 runs (36 atoms): 482 to 2,821 s each on 32 vCPUs (AMD EPYC, Intel Xeon).", "r²SCAN single point of a partly opened cut, in VASP, 14 runs (36 atoms): 534 to 1,162 s each on 32 vCPUs (AMD EPYC, Intel Xeon).", "PBEsol relaxation of the crystal, in VASP (3 atoms): 74 s on 16 vCPUs (AMD EPYC).", "PBEsol single point of the closed cell, in VASP, 2 runs (36 atoms): 348 to 455 s each on 32 vCPUs (AMD EPYC, Intel Xeon).", "PBEsol single point of a slab, in VASP, 4 runs (36 atoms): 273 to 442 s each on 32 vCPUs (AMD EPYC, Intel Xeon).", "PBEsol single point of a partly opened cut, in VASP, 2 runs (36 atoms): 374 to 544 s each on 32 vCPUs (AMD EPYC).", "RPBE relaxation of the crystal, in VASP (3 atoms): 117 s on 16 vCPUs (AMD EPYC).", "RPBE single point of the closed cell, in VASP, 2 runs (36 atoms): 337 to 491 s each on 32 vCPUs (AMD EPYC).", "RPBE single point of a slab, in VASP, 4 runs (36 atoms): 338 to 747 s each on 32 vCPUs (AMD EPYC).", "RPBE single point of a partly opened cut, in VASP, 2 runs (36 atoms): 376 to 653 s each on 32 vCPUs (AMD EPYC, Intel Xeon).", "r²SCAN+rVV10 single point of the closed cell, in VASP, 2 runs (36 atoms): 371 to 578 s each on 32 vCPUs (AMD EPYC, Intel Xeon).", "r²SCAN+rVV10 single point of a slab, in VASP, 4 runs (36 atoms): 496 to 933 s each on 32 vCPUs (AMD EPYC, Intel Xeon).", "r²SCAN+rVV10 single point of a partly opened cut, in VASP, 2 runs (36 atoms): 818 to 942 s each on 32 vCPUs (AMD EPYC).", "r²SCAN relaxation of the crystal with its guest, in VASP (36 atoms): 1,635 s on 32 vCPUs (AMD EPYC)."]}